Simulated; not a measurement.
{"property": "nucleation of a metal on a surface: a small cluster", "metal": "Cu", "atoms": 2, "substrate": "chlorinated monoclinic HfO₂(-111), with 2.3 terminal Cl and 6.9 bridging Cl per nm²", "series": ["Cu clusters on chlorinated monoclinic HfO₂(-111), with 2.3 terminal Cl and 6.9 bridging Cl per nm², by the number of atoms", "Clusters of 2 atoms on chlorinated monoclinic HfO₂(-111), with 2.3 terminal Cl and 6.9 bridging Cl per nm², by the metal", "Clusters of 2 Cu atoms, by the substrate"], "slab": "The slab was cut from the bulk crystal, with 3 trilayers, of which the lowest is held. Some of the top layer's O were each exchanged for two Cl, at places that were sought with the learned potential PET-MAD and ranked in r²SCAN+rVV10. Its back has the same ending, which is held too. Its cell has 120 atoms. Its Cl are crowded, as close as about 3 Å, so a metal that takes one off also releases strain.", "method": "Plane-wave PAW DFT, with a dipole correction, a 2×2 k-mesh and 0.03 eV of Gaussian smearing, from which the energies are extrapolated to none. r²SCAN+rVV10 (cutoff 570 eV) chose the structures. PBEsol (510 eV) and rev-vdW-DF2 (510 eV) relaxed those again wherever they give a value, with no wider search. All are on r²SCAN+rVV10's lattice. HSE06+D3(BJ) (510 eV) gives single points on r²SCAN+rVV10's structures. In the DFT code each final energy had a search for lower electronic states with collinear spins, which doesn't try every magnetic order. There is no spin–orbit, zero-point or thermal term, and no vibrations were calculated. The free atom is in each method's lowest state, which needn't be the real atom's.", "search": "The learned potentials PET-MAD-S v1.6.0 and PET-OMat-S v1.0.0 (with D3) and a third one relaxed 430 random, grown and altered starts, and any that split or came within 4.3 Å of its periodic image was dropped. r²SCAN+rVV10 at 450 eV on a 1×1 k-mesh shifted off Γ began to relax 8 of their low structures, and went on with 2, of which 1 had the full settings. A potential also chose some of the relaxations' steps, but every structure here ends on DFT's own forces (at most 0.06 eV/Å, or 0.08 in the other relaxed methods).", "definitions": "On the learned potentials most of this metal's clusters break bonds of this surface, so flat and heaped ones aren't compared. The energies are of the lowest structure that was met by relaxing clusters onto the surface, and include any reaction, so the binding against free atoms is only a lower bound. A positive binding is a gain.", "known_errors": "This method missed our own marks against measurements. In r²SCAN+rVV10, dimers' binding on metals had a median error of 47% (0.09 eV; always guessing the measured median gives 34%), too strong in 6 of 14, with the right sign in 10 of 11 changes over 0.1 eV. Lone atoms' binding, nearly all on metals, had a median error of 26% (0.53 eV; always guessing the measured median gives 15%), too strong in 21 of 26, with the right sign in 48 of 62 changes over 0.1 eV. Whether the flat cluster of six is the lower gave the observed wetting in 50 of 59 pairs, and wrongly said 'wets' in 9 and 'does not wet' in 0, while guessing that metals alone are wetted gets 50. No nitride, silica or passivated face was among these. A search of twice the effort from another seed, on 5 random pairs of this sort, ended over 0.1 eV lower for 3 of 10 structures and as much higher for 1 (by at most 0.6 eV, or 4% of that one's binding against free atoms).", "doubts": ["Some of these results are doubtful; see the notes after them."], "energies_eV": {"energy per atom over the bulk metal": {"r²SCAN+rVV10": 2.02, "PBEsol": 1.88, "rev-vdW-DF2": 1.78}, "binding per atom, against free atoms": {"r²SCAN+rVV10": 2.12, "PBEsol": 2.2, "rev-vdW-DF2": 1.82, "HSE06+D3(BJ)": 1.78}}, "structures_in_r²SCAN+rVV10": {"surface_cell_ang": [[11.87, 0.0], [-4.94, 11.03]], "lowest": {"shape": "a line", "raised_atoms": 0, "distances_between_neighbours_ang": [2.3], "each_atom's_nearest_in_the_slab_ang": ["Cl 2.35, Cl 2.66", "Cl 2.32, Cl 2.63"], "heights_over_the_clean_slab's_highest_atom_but_H_ang": [0.6, 0.63], "largest_move_of_a_slab_atom_but_H_ang": 0.56, "bader_charge_e": 0.34, "atoms'_Hirshfeld_moments_muB": [0.0, 0.0], "moment_of_the_cell_muB": 0.0, "highest_filled_and_lowest_empty_level_on_the_mesh_from_the_vacuum_eV": [-5.37, -4.14], "binding_within_the_cluster_lifted_off_and_frozen_eV": 2.2, "binding_of_that_frozen_cluster_to_the_slab_eV": 2.03, "distance_to_its_periodic_image_ang": 10.1, "atoms_from_its_middle_ang": ["Cu 0.02 1.15 -0.01", "Cu -0.02 -1.15 0.01"], "nearest_slab_atoms_ang": ["Cl -0.52 -3.38 -0.38", "Cl -0.18 3.45 -0.45", "Cl 2.25 -1.41 -1.29", "Cl 2.02 1.54 -1.73", "Hf 0.16 -0.20 -2.50", "Cl -2.21 -0.25 -1.27", "O -0.61 1.66 -2.75", "O -0.69 -2.00 -2.92"]}}, "states_in_HSE06+D3(BJ)": {"lowest": {"moment_of_the_cell_muB": 0.0, "highest_filled_and_lowest_empty_level_on_the_mesh_from_the_vacuum_eV": [-5.56, -3.75]}, "clean slab": {"band_edges_from_the_vacuum_on_a_2x2_mesh_through_Gamma_eV": [-8.44, -4.04]}}, "lone_adatom": {"in_r²SCAN+rVV10": {"each_atom's_nearest_in_the_slab_ang": ["Cl 2.10, Cl 2.11"], "heights_over_the_clean_slab's_highest_atom_but_H_ang": [0.65], "slab_bonds_parted": {"Cl–Hf": 1}, "largest_move_of_a_slab_atom_but_H_ang": 1.3, "bader_charge_e": 0.6, "atoms'_Hirshfeld_moments_muB": [0.0], "moment_of_the_cell_muB": 1.0, "highest_filled_and_lowest_empty_level_on_the_mesh_from_the_vacuum_eV": [-5.31, -4.21]}}, "free_atom's_unpaired_electrons": {"r²SCAN+rVV10": 1.0, "PBEsol": 1.0, "rev-vdW-DF2": 1.0, "HSE06+D3(BJ)": 1.0}, "bulk_metal_cohesive_energy_eV": {"r²SCAN+rVV10": 4.14, "PBEsol": 4.08, "rev-vdW-DF2": 3.6}, "clean_slab_in_r²SCAN+rVV10": {"band_edges_from_the_vacuum_on_a_2x2_mesh_through_Gamma_eV": [-7.85, -4.4]}, "notes_on_the_results": {"doubts": ["Where a surface reacts, a wider search often finds a lower lone adatom, and this one has had none. So no binding of a lone adatom, or against one, is given.", "On the learned potentials, bonds of the slab parted under 91% of the clusters of four that were let down on it. Such structures are many, so a lower one may well have been missed, for the lone adatom too."]}, "run_times": ["relaxations with a learned potential, and not DFT, 3 runs (121 to 122 atoms): 7 to 9 s each on one shared H100.", "search for a cluster's structures on the learned potential PET-MAD-S v1.6.0, 2 runs (121 to 122 atoms): 458 to 1,626 s each on 8 vCPUs (AMD EPYC, Intel Xeon).", "search for a cluster's structures on the learned potential PET-OMat-S v1.0.0, 2 runs (121 to 122 atoms): 369 to 1,026 s each on 8 vCPUs (AMD EPYC).", "r²SCAN+rVV10 points of a first look at a cluster, in the DFT code, 10 runs (121 to 122 atoms): 305 to 785 s each on 8 vCPUs (AMD EPYC, AMD EPYC 9755, Intel Xeon).", "r²SCAN+rVV10 points of a first look at a cluster (first steps chosen on PET-MAD-S v1.6.0, corrected to them), in the DFT code, 3 runs (121 to 122 atoms): 375 to 788 s each on 8 vCPUs (AMD EPYC, AMD EPYC 9755, Intel Xeon).", "r²SCAN+rVV10 points of a first look at a cluster (first steps chosen on PET-OMat-S v1.0.0, corrected to them), in the DFT code, 3 runs (121 to 122 atoms): 698 to 1,461 s each on 8 vCPUs (Intel Xeon).", "r²SCAN+rVV10 points that relax a cluster, in the DFT code, 5 runs (121 to 122 atoms): 211 to 676 s each on 8 vCPUs (AMD EPYC, AMD EPYC 9755, Intel Xeon).", "r²SCAN+rVV10 points that relax a cluster (first steps chosen on PET-MAD-S v1.6.0, corrected to them), in the DFT code (122 atoms): 661 s on 8 vCPUs (AMD EPYC 9755).", "r²SCAN+rVV10 points that relax a cluster, with the search for lower states, in the DFT code, 2 runs (121 to 122 atoms): 1,405 to 2,954 s each on 16 vCPUs (AMD EPYC 9755, Intel Xeon).", "PBEsol points that relax a cluster, with the search for lower states, in the DFT code, 2 runs (121 to 122 atoms): 418 to 1,167 s each on 16 vCPUs (AMD EPYC 9755, Intel Xeon).", "rev-vdW-DF2 points that relax a cluster, with the search for lower states, in the DFT code, 2 runs (121 to 122 atoms): 374 to 1,237 s each on 16 vCPUs (AMD EPYC, Intel Xeon 6975P-C).", "HSE06+D3(BJ) single point, with no result as it ran out of memory, 2 runs: 3,891 to 4,651 s each on 32 vCPUs (AMD EPYC 9755).", "HSE06+D3(BJ) single point of a cluster on its slab, with the search for lower states, in the DFT code, 2 runs (121 to 122 atoms): 115 to 121 s each on one H100.", "r²SCAN+rVV10 single points of a cluster lifted off its slab, with the search for lower states, in the DFT code (2 atoms): 43 s on 8 vCPUs (AMD EPYC).", "r²SCAN+rVV10 relaxation of a clean slab (120 atoms): 645 s on 16 vCPUs (AMD EPYC 9R45).", "test of whether clusters break a slab's bonds, on the learned potential PET-MAD-S v1.6.0 (124 atoms): 423 s on 4 vCPUs (AMD EPYC).", "test of whether clusters break a slab's bonds, on the learned potential PET-OMat-S v1.0.0 (124 atoms): 280 s on 4 vCPUs (AMD EPYC).", "drawing of a cluster's random starts, 5 runs (121 to 123 atoms): 2 to 3 s each on 4 vCPUs (AMD EPYC).", "PBEsol relaxation of a clean slab, 2 runs (120 atoms): 86 to 422 s each on 16 vCPUs (AMD EPYC, Intel Xeon).", "rev-vdW-DF2 relaxation of a clean slab, 2 runs (120 atoms): 250 to 708 s each on 16 vCPUs (AMD EPYC 9755).", "r²SCAN+rVV10 single point of a clean slab, with the search for lower states, in the DFT code (120 atoms): 1,278 s on 16 vCPUs (Intel Xeon).", "r²SCAN+rVV10 states of a free atom in the DFT code (1 atoms): 40 s on 8 vCPUs (AMD EPYC).", "r²SCAN+rVV10 relaxation of a bulk metal in the DFT code (1 atoms): 10 s on 8 vCPUs (AMD EPYC).", "r²SCAN+rVV10 single point of a clean slab, for its band edges, in the DFT code (120 atoms): 28 s on 32 vCPUs (Intel Xeon).", "PBEsol single point of a clean slab, with the search for lower states, in the DFT code (120 atoms): 184 s on 16 vCPUs (AMD EPYC).", "PBEsol states of a free atom in the DFT code (1 atoms): 11 s on 8 vCPUs (AMD EPYC).", "PBEsol relaxation of a bulk metal in the DFT code (1 atoms): 8 s on 8 vCPUs (AMD EPYC).", "rev-vdW-DF2 single point of a clean slab, with the search for lower states, in the DFT code (120 atoms): 477 s on 16 vCPUs (Intel Xeon).", "rev-vdW-DF2 states of a free atom in the DFT code (1 atoms): 20 s on 8 vCPUs (AMD EPYC).", "rev-vdW-DF2 relaxation of a bulk metal in the DFT code (1 atoms): 8 s on 8 vCPUs (AMD EPYC).", "single point of the clean slab, with no result as it ran out of memory: 3,961 s on 32 vCPUs (AMD EPYC 9755).", "HSE06+D3(BJ) single point of a clean slab, with the search for lower states, in the DFT code (120 atoms): 4,946 s on 60 vCPUs (Intel Xeon).", "HSE06+D3(BJ) states of a free atom in the DFT code (1 atoms): 29 s on 8 vCPUs (AMD EPYC).", "HSE06+D3(BJ) single point of a clean slab, for its band edges, in the DFT code (120 atoms): 295 s on 32 vCPUs (AMD EPYC 9755)."]}